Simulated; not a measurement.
{"property": "ideal shear strength", "host": "Ge", "host_structure": "diamond-cubic", "load": "shear on (1 1 1) along [1 1 -2]", "guest": "Pb on 1 of 16 Ge sites", "cell": "Ge15Pb", "series": ["The ideal strength of diamond-cubic Ge in shear on (1 1 1) along [1 1 -2], with a guest on 1 of 16 Ge sites", "The ideal strength of diamond-cubic Ge in shear on (1 1 1) along [1 1 -2], by its share of Pb on Ge sites"], "definition": "The crystal's (1 1 1) planes, whose normal is z, are sheared evenly towards [1 1 -2], which is x, with its atoms and the other five stresses relaxed. The guests form an ordered, neutral superlattice, whether or not so much would dissolve. Its planes of guests can set the peak, so a random solution's strength may be quite different. The ideal strength is the first peak of the true stress against the engineering strain, along a path that keeps the cell's periodicity and the symmetry that the load leaves. It is an upper bound for a crystal with no defects, and real ones usually fail far below it.", "method": "r²SCAN, PBEsol and RPBE each relaxed the crystal and followed its own path, in VASP 6.6.1 (a patched build), in a cell of 16 atoms with 216 k-points and Gaussian smearing of 0.1 eV. All values are from plane waves to 600 eV and the PAW datasets Ge_d_GW and Pb_d_GW (but Pb_d in HSE06). Stresses were corrected for the basis's Pulay stress. An optimiser of ours relaxed whatever the load's symmetry leaves free, until what was left should change the stress by about 1% or 0.02 GPa, though a point, even the peak, can be some 6% high where the crystal is about to give way. The highest point was then nudged, within that symmetry, and relaxed again more tightly. A fall of under 2% or 0.1 GPa isn't counted as a peak. The peak is the highest calculated point, so its strain can be off by half a step, and its stress can be about 2% low. HSE06 is a single point at r²SCAN's peak, on 8 k-points. Its stress is the slope of its energy along that path, with r²SCAN's change to the finer mesh added, so it only estimates its own peak. The runs had no spin, and at the highest stress a start from parallel moments found no lower state. With no load, the cell was also relaxed from a shake, which found nothing over 0.015 eV lower. It was then relaxed with each unlike bond of the guest pulled open by 1 Å, which found nothing over 0.01 eV lower. The pure host's path, on its own usual k-mesh, was tested near its highest stress, and further back if it was unstable there. The test took the phonons by finite displacements (Phonopy), at the 16 wavevectors of a supercell of 32 atoms with 64 k-points, and long waves in every direction from the elastic constants under that stress. It misses instabilities at other wavevectors, and any that has healed by that strain. Wavevectors are in the conventional cell's reciprocal vectors. Gaps are those on the k-mesh. There is no spin–orbit coupling, zero-point motion or temperature.", "known_errors": "Values of this sort haven't been checked against measurements. In a sample of cases, a finer k-mesh with less smearing moved most peaks by under 1%, but several metals' by up to 7%. Where a curve pauses, the mesh can also decide whether that pause counts as the first peak, and so change the value severalfold. Single points in a second code, our DFT code, on the same structures gave most peak stresses within 2%, and all over 1 GPa within 6%. Where PBEsol's peak was estimated in the same way as HSE06's, as a test, it missed that functional's own by 1% at the median, but by over 10% in a few cases. With free carriers the first slope is less certain than the peak. On the finer mesh with less smearing it rose by 6% with B in Si, though it didn't move with Si in AlN.", "doubts": ["Some of these results are doubtful; see the notes after them."], "peak_stress_GPa": {"r2SCAN": 5.1, "PBEsol": 3.77, "RPBE": 3.98, "HSE06": 5.45}, "agreement": "The methods span 1.68 GPa, or 37% of their mean size.", "strain_at_the_peak_percent": {"r2SCAN": 28.0, "PBEsol": 24.5, "RPBE": 28.0}, "how_the_path_ends": {"r2SCAN, PBEsol and RPBE": "The stress passes through a smooth peak."}, "earlier_instability": "Whether a distortion that the path forbids sets in earlier wasn't tested. In r²SCAN, in the pure host, no tested phonon or long wave is clearly unstable at a strain of 24.5%, where the stress is 98% of its highest.", "pure_host_peak_stress_on_the_same_k_points_GPa": {"r2SCAN": 6.19, "PBEsol": 4.73, "RPBE": 4.94}, "change_from_the_pure_host_percent": {"r2SCAN": -17.6, "PBEsol": -20.4, "RPBE": -19.6}, "agreement_on_the_change": "The methods agree on the sign. They span 2.8 percentage points, or 15% of their mean size.", "unstrained_crystal": {"space_group": "F-43m (216)", "conventional_cell_to_which_the_indices_refer_as_a_mean_over_the_supercell": {"r2SCAN": {"a_ang": 5.765}, "PBEsol": {"a_ang": 5.759}, "RPBE": {"a_ang": 5.908}}, "volume_that_the_guest_adds_good_to_about_1_r2SCAN_ang3": 16.5, "structure_r2SCAN": {"cell_ang": [[-2.353, 4.076, 6.657], [-2.353, -4.076, 6.657], [4.707, 0.0, 6.657]], "atoms_ang": ["Ge 0.000 0.000 2.617", "Ge 2.349 0.000 3.331", "Ge 2.239 0.000 5.784", "Ge -1.175 -2.035 3.331", "Ge -1.120 -1.939 5.784", "Ge 1.175 -2.035 6.654", "Ge 1.174 -2.034 9.155", "Ge -1.175 2.035 3.331", "Ge -1.120 1.939 5.784", "Ge 1.175 2.035 6.654", "Ge 1.174 2.034 9.155", "Ge -2.349 0.000 6.654", "Ge -2.349 0.000 9.155", "Ge 0.000 0.000 9.985", "Ge 0.000 0.000 12.476", "Pb 0.000 0.000 0.000"]}}, "path_r2SCAN": {"columns": ["strain_percent", "stress_GPa", "energy_meV_per_atom", "volume_change_percent", "strain_along_z_percent", "the_Ge–Pb_bond_that_stretches_most_ang", "gap_eV"], "rows": ["0.0 | 0.0 | 0.0 | 0.0 | 0.0 | 2.617 | 0.0", "1.4 | 0.56 | 0.6 | 0.1 | 0.0 | 2.618 | 0.06", "3.5 | 1.35 | 3.6 | 0.0 | 0.0 | 2.619 | 0.08", "7.0 | 2.51 | 13.9 | 0.0 | 0.1 | 2.625 | 0.0", "10.5 | 3.47 | 29.8 | 0.0 | 0.3 | 2.634 | 0.0", "14.0 | 4.18 | 50.3 | -0.1 | 0.4 | 2.646 | 0.0", "17.5 | 4.74 | 74.3 | -0.4 | 0.4 | 2.66 | 0.0", "21.0 | 4.99 | 100.6 | -0.8 | 0.4 | 2.674 | 0.0", "24.5 | 5.03 | 127.5 | -1.2 | 0.5 | 2.698 | 0.0", "28.0 | 5.1 | 154.8 | -1.7 | 0.4 | 2.719 | 0.0", "31.5 | 5.1 | 182.1 | -2.3 | 0.3 | 2.738 | 0.0", "35.0 | 5.02 | 209.6 | -2.9 | 0.0 | 2.763 | 0.0", "38.5 | 4.74 | 235.8 | -3.9 | -0.3 | 2.793 | 0.0"]}, "path_PBEsol_strain_percent_and_stress_GPa": "0.0 0.0; 1.4 0.45; 3.5 1.11; 7.0 2.11; 10.5 2.87; 14.0 3.42; 17.5 3.73; 21.0 3.74; 24.5 3.77; 28.0 3.7; 31.5 3.62", "path_RPBE_strain_percent_and_stress_GPa": "0.0 0.0; 1.4 0.41; 3.5 1.02; 7.0 1.97; 10.5 2.78; 14.0 3.44; 17.5 3.85; 21.0 3.95; 24.5 3.97; 28.0 3.98; 31.5 3.95; 35.0 3.75", "at_the_highest_stress_r2SCAN": {"space_group": "Cm (8)", "stresses_xx_yy_zz_yz_xz_xy_GPa_tension_positive": [-0.03, -0.03, -0.01, 0.0, 5.1, 0.0], "bonds_in_the_cell_with_their_lengths_unstrained_and_here_ang": ["2 Ge–Pb: 2.62 to 2.72", "4 Ge–Ge: 2.46 to 2.53", "1 Ge–Ge: 2.50 to 2.57", "3 Ge–Ge: 2.50 to 2.56", "2 Ge–Ge: 2.49 to 2.54", "2 Ge–Ge: 2.50 to 2.55", "2 Ge–Pb: 2.62 to 2.65", "2 more sets", "6 Ge–Ge: 2.50 to 2.48", "2 Ge–Ge: 2.49 to 2.47", "2 Ge–Ge: 2.46 to 2.43"], "structure": {"cell_ang": [[-0.38, 4.184, 6.685], [-0.38, -4.184, 6.685], [6.351, 0.0, 6.685]], "atoms_ang": ["Ge 0.825 0.000 2.654", "Ge 3.200 0.000 3.316", "Ge 3.735 0.000 5.717", "Ge -0.222 -2.098 3.391", "Ge 0.582 -1.986 5.785", "Ge 2.933 -2.098 6.714", "Ge 3.755 -2.060 9.129", "Ge -0.222 2.098 3.391", "Ge 0.582 1.986 5.785", "Ge 2.933 2.098 6.714", "Ge 3.755 2.060 9.129", "Ge -0.439 0.000 6.740", "Ge 0.380 0.000 9.170", "Ge 2.761 0.000 10.060", "Ge 3.521 0.000 12.479", "Pb -0.119 0.000 0.105"]}}, "gaps_there_on_HSE06's_mesh_eV": {"HSE06": 0.0, "r2SCAN": 0.0}, "notes_on_the_results": {"doubts": ["HSE06's estimate is rough, since on its coarser k-mesh the same estimate of r²SCAN's own stress is 21% off."]}, "run_times": ["r²SCAN relaxation of the crystal, in VASP, 2 runs (2 atoms): 35 to 154 s each on 16 vCPUs (AMD EPYC).", "r²SCAN relaxations of the crystal with its guest, in VASP (16 atoms): 3,725 s on 32 vCPUs (AMD EPYC).", "r²SCAN relaxation of the crystal, in VASP (16 atoms): 3,704 s on 32 vCPUs (AMD EPYC).", "r²SCAN relaxations along the path, in VASP, 13 runs (16 atoms): 1,455 to 5,474 s each on 32 vCPUs (AMD EPYC, Intel Xeon).", "r²SCAN relaxations along the path, in VASP, 7 runs (2 atoms): 726 to 1,581 s each on 16 vCPUs (AMD EPYC, Intel Xeon).", "r²SCAN phonons and stiffness of the unstrained crystal, in VASP (32 atoms): 3,230 s on 32 vCPUs (AMD EPYC).", "r²SCAN phonons and stiffness of the strained crystal, in VASP (32 atoms): 5,854 s on 32 vCPUs (Intel Xeon).", "r²SCAN single point at the peak, and a trial of moments, in VASP (16 atoms): 2,109 s on 32 vCPUs (Intel Xeon).", "HSE06 single point at the peak, in VASP (16 atoms): 2,620 s on 32 vCPUs (AMD EPYC).", "r²SCAN single point at the peak, in VASP (16 atoms): 270 s on 32 vCPUs (AMD EPYC).", "PBEsol relaxation of the crystal, in VASP (16 atoms): 1,159 s on 32 vCPUs (AMD EPYC).", "PBEsol relaxations along the path, in VASP, 8 runs (16 atoms): 1,392 to 5,060 s each on 32 vCPUs (AMD EPYC, Intel Xeon).", "PBEsol relaxation of the crystal, in VASP (2 atoms): 47 s on 16 vCPUs (AMD EPYC).", "PBEsol relaxations along the path, in VASP (2 atoms): 526 s on 16 vCPUs (AMD EPYC).", "RPBE relaxation of the crystal, in VASP (16 atoms): 2,507 s on 32 vCPUs (AMD EPYC).", "RPBE relaxations along the path, in VASP, 8 runs (16 atoms): 1,308 to 6,207 s each on 32 vCPUs (AMD EPYC, Intel Xeon).", "RPBE relaxation of the crystal, in VASP (2 atoms): 286 s on 16 vCPUs (AMD EPYC).", "RPBE relaxations along the path, in VASP (2 atoms): 551 s on 16 vCPUs (AMD EPYC)."]}